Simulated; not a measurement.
{"formula": "Au2P7", "space_group": "C2/m", "property": "elastic stiffness", "method": {"name": "r²SCAN, from the stresses under strains of about 1% with the atoms relaxed, at 0 K", "program": "dft", "known_error": "In our tests of r²SCAN on semiconductors and insulators without moments, the bulk modulus was typically 6% from the measured one (167 crystals), and the shear modulus 4%, mostly too high (57)."}, "notes": ["The constants are the independent ones, in Voigt's notation, with x along a and y in the plane of a and b.", "The first three moduli are a polycrystal's, as Hill's means of Reuss's and Voigt's bounds, and they give the sound speeds and the Debye temperature. The hydrostatic bulk modulus is a single crystal's, in the limit of zero pressure. The minimum conductivity is Cahill's estimate of what vibrations alone would carry in the same solid fully disordered, at high temperature, and isn't the crystal's.", "An elastically stable crystal can still have unstable vibrations.", "The values leave out spin–orbit coupling."], "structure": {"cell": {"a": 13.214, "b": 7.509, "c": 15.033, "beta": 108.65}, "sites": [["Au", "4i", 0.0593, 0, 0.3012], ["Au", "4i", 0.155, 0, 0.9736], ["Au", "4i", 0.2713, 0, 0.5715], ["Au", "4i", 0.4184, 0, 0.2063], ["P", "4i", 0.116, 0, 0.8025], ["P", "4i", 0.2372, 0, 0.3999], ["P", "4i", 0.3518, 0, 0.0393], ["P", "4i", 0.4662, 0, 0.6344], ["P", "8j", 0.0127, 0.2565, 0.5758], ["P", "8j", 0.0901, 0.273, 0.0218], ["P", "8j", 0.1263, 0.3479, 0.1725], ["P", "8j", 0.1892, 0.247, 0.6258], ["P", "8j", 0.2042, 0.2344, 0.7789]], "relaxed_in": "r²SCAN", "starting_structure": "a guess, made by putting other elements into another crystal's structure, and relaxing or resizing it with learned potentials"}, "values": {"bulk_modulus_GPa": 70.0, "shear_modulus_GPa": 42.9, "young_modulus_GPa": 107, "poisson_ratio": 0.25, "elastically_stable": true, "elastic_constants_GPa": {"C11": 137, "C12": 39.5, "C13": 50.9, "C22": 119, "C23": 24.6, "C33": 161, "C44": 36.7, "C55": 47.4, "C66": 43.3, "C15": 22.7, "C25": -10.5, "C35": 25.6, "C46": -10.0}, "density_g_per_cm3": 5.74, "hydrostatic_bulk_modulus_GPa": 68.1, "bulk_modulus_bounds_GPa": [68.1, 71.9], "shear_modulus_bounds_GPa": [40.2, 45.6], "universal_anisotropy_index": 0.73, "bulk_over_shear_modulus": 1.63, "young_moduli_along_x_y_z_GPa": [104, 98.7, 133], "linear_compressibilities_along_x_y_z_per_TPa": [4.55, 5.69, 4.43], "longitudinal_sound_speed_km_per_s": 4.71, "transverse_sound_speed_km_per_s": 2.73, "mean_sound_speed_km_per_s": 3.03, "debye_temperature_K": 335, "minimum_lattice_thermal_conductivity_W_per_m_K": 0.78}, "ground_state": {"method": "r²SCAN", "program": "dft", "energy_above_hull_meV_per_atom": 18, "magnetic_order": "none"}, "notes_on_the_results": {"notes": ["The remaining notes are on the crystal's structure and ground state.", "At its size, the gap in r²SCAN is typically 20 to 40% too narrow, by our tests, and can be under half the real one."]}, "run_times": {"this_property": ["r²SCAN relaxation in a fixed cell for the elastic constants, 9 runs (36 atoms, 72 k-points): from 60 s (3 steps) to 6.3 min (7 steps) on 16 vCPUs (Intel Xeon), summing to 24 min.", "r²SCAN single point for the elastic constants (36 atoms, 72 k-points): 24 s on 16 vCPUs (Intel Xeon).", "Together these used 6.5 vCPU-hours."]}}